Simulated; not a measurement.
{"formula": "Hf2Mo3B4", "space_group": "Pnma", "property": "plasma frequency and Fermi velocity", "method": {"name": "r²SCAN", "program": "The DFT code and BoltzTraP2 26.3.1", "known_error": "In our tests on 28 metals, its plasma frequencies missed the measured ones by 13% in the median and were mostly too high, most of all in the magnets Fe and FeSn, at 1.7 and 2.6 times the measured."}, "notes": ["BoltzTraP2 interpolated the bands from 1518 irreducible k-points. The sums over the Fermi surface are at 300 K, without spin–orbit coupling. The plasma frequency is Drude's, unscreened. All electrons are taken to have one mean free path λ, which isn't calculated. Correlations that make electrons heavier are left out."], "values": {"plasma_frequency_eV": 1.91, "rms_fermi_velocity_1e5_m_per_s": 2.86, "resistivity_times_mean_free_path_1e-16_ohm_m2": 40.8, "lowest_plasma_frequency_eV": 1.79, "highest_plasma_frequency_eV": 2.0, "resistivity_times_mean_free_path_along_best_axis_1e-16_ohm_m2": 38.4, "resistivity_times_mean_free_path_along_worst_axis_1e-16_ohm_m2": 46.2}, "structure": {"cell": {"a": 5.964, "b": 11.738, "c": 6.182}, "sites": [["Hf", "8d", 0.0277, 0.1, 0.1737], ["Mo", "4c", 0.354, 0.25, 0.9972], ["Mo", "8d", 0.1748, 0.1221, 0.6816], ["B", "4c", 0.2389, 0.25, 0.3929], ["B", "4c", 0.462, 0.25, 0.6099], ["B", "8d", 0.1375, 0.538, 0.4745]], "relaxed_in": "r²SCAN", "starting_structure": "a guess, made by putting other elements into another crystal's structure, and relaxing or resizing it with learned potentials"}, "ground_state": {"method": "r²SCAN", "program": "dft", "energy_above_hull_meV_per_atom": 0, "magnetic_order": "none"}, "notes_on_the_results": {"notes": ["The plasma frequency is 2.00 eV along a, 1.95 along c and 1.79 along b, with a root mean square of 1.91. On their own k-mesh, these sums have 0.21 states per eV and atom at the Fermi level.", "The resistivity times λ is 38.4 × 10⁻¹⁶ Ω m² along a, 38.6 along c and 46.2 along b, with a harmonic mean of 40.8."]}, "run_times": {"this_property": ["r²SCAN single point with band energies, 11 runs (36 atoms, 120 k-points): from 35 s (bands at 42 k-points) to 5.5 min (bands at 506 k-points) on 16 vCPUs (Intel Xeon), summing to 31 min.", "BoltzTraP2, band interpolation and Boltzmann transport, 5 runs (36 atoms, 8 bands): from 2 s (42 irreducible k-points) to 15 s (1,518 irreducible k-points) on 4 vCPUs (AMD EPYC), summing to 25 s.", "Together these used 8.2 vCPU-hours."]}}